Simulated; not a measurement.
{"formula": "AgSb2", "space_group": "P2_1/c", "property": "effective masses", "method": {"name": "r²SCAN+rVV10 without spin–orbit coupling or phonons, as the bare bands' conductivity masses, averaged over each edge's carriers at 300 K", "program": "The DFT code and BoltzTraP2 26.3.1", "known_error": "In our tests against HSE06 with spin–orbit coupling, r²SCAN's mean masses were 8% off for the electrons of 12 semiconductors and 13% off for the holes of nine, which were mostly too light."}, "notes": ["A carrier's mass is the harmonic mean over directions.", "The distance to the next band is the least at one k-point, among the states within 0.1 eV of the edge.", "Spin–orbit coupling on its heavy atoms can change the masses markedly.", "Coordinates of k are in the reciprocal axes of the conventional cell.", "The remaining notes are on the crystal's structure and ground state.", "Without spin–orbit coupling, a narrow gap in r²SCAN+rVV10 of a compound of Sb, Te, Hg or Tl can be too wide as well as too narrow."], "caution": "The crystal's structure or ground state is in some doubt; see the notes after the results.", "values": {"electron_mass_mₑ": 0.19, "electron_masses_by_direction_mₑ": {"at 19° from [101]": 0.17, "along b": 0.21, "along [10−1]": 0.21}, "electron_density_of_states_mass_mₑ": 0.48, "effective_density_of_conduction_states_at_300_K_per_cm3": 8.4e+18, "conduction_bottom_at": "near k = (0.37, 0.43, 0.26)", "distance_to_the_next_conduction_band_eV": 0.0, "hole_mass_mₑ": 0.3, "hole_masses_by_direction_mₑ": {"at 11° from a": 0.2, "along b": 0.28, "at 11° from the normal to the ab plane": 0.68}, "hole_density_of_states_mass_mₑ": 0.69, "effective_density_of_valence_states_at_300_K_per_cm3": 1.4e+19, "valence_top_at": "Γ", "distance_to_the_next_valence_band_eV": 0.29}, "structure": {"cell": {"a": 6.897, "b": 5.956, "c": 9.234, "beta": 112.36}, "sites": [["Ag", "4e", 0.1472, -0.0005, 0.4298], ["Sb", "4e", 0.2203, 0.2164, 0.1953], ["Sb", "4e", 0.3973, 0.6355, 0.575]], "relaxed_in": "r²SCAN+rVV10", "starting_structure": "a guess, made by putting other elements into another crystal's structure, and relaxing or resizing it with learned potentials"}, "ground_state": {"method": "r²SCAN+rVV10", "program": "dft", "energy_above_hull_meV_per_atom": 90, "magnetic_order": "none"}, "notes_on_the_results": {"notes": ["The remaining notes are on the crystal's structure and ground state.", "Learned potentials relaxed some other structures of this formula and put them higher, and DFT didn't calculate them, so one may still be lower."]}, "run_times": {"this_property": ["r²SCAN+rVV10 single point with band energies, 6 runs (12 atoms, 72 k-points): from 8 s (bands at 53 k-points) to 18 s (bands at 320 k-points) on 16 vCPUs (AMD EPYC), summing to 86 s.", "BoltzTraP2, band interpolation and Boltzmann transport (12 atoms, 4 bands, 778 irreducible k-points): 37 s on 4 vCPUs (AMD EPYC).", "Together these used 25 vCPU-minutes."]}}